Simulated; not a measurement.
{"series": "Competing phases: perovskite SrTiO₃ with 2 Na for Sr in 8 formula units, made neutral, with its cations in a quasi-random order, stress-free", "what_changes": "what makes it neutral", "about": "These values are gathered from the members' own records, and the series may have further members that aren't given here. A pair of members is compared in the methods that have both. The methods disagree on it if two put it in opposite orders, each by more than any stated margin, and it's otherwise too close to tell if one is within that margin. Signs are counted likewise. A percentage is null where the mean size is within the margin. Agreement between methods doesn't show that they're right.", "quantities": [{"quantity": "its energy over the compounds into which it could split, in meV per formula unit", "methods_and_checks": ["DFT in VASP at 0 K, in small ordered cells, from structures that the learned potential PET-MAD proposed. Each functional has its own relaxations, but for HSE06, which is on the r²SCAN+rVV10 structures. For such cells it has no check against measurements. A doped cell is one arrangement in one shape of cell, either of which can decide the sign of a change."], "members": [{"member": "2 Nb for Ti", "note": "As the cell repeats, its added Na and Nb atoms form endless rows of sites under 4 Å apart.", "r²SCAN+rVV10": 61.9, "PBEsol": 38.2, "LDA": 49.0, "HSE06": 48.3}, {"member": "2 Ta for Ti", "note": "As the cell repeats, its added Na and Ta atoms form endless rows of sites under 4 Å apart.", "r²SCAN+rVV10": 66.8, "PBEsol": 43.8, "LDA": 58.8, "HSE06": 48.1}], "agreement": {"margin": 1.5, "all methods": {"on_each_member's_sign": {"agree": 2, "disagree": 0}, "on_each_pair's_order": {"agree": 0, "disagree": 0, "too_close_to_tell": 1}}, "PBEsol against r²SCAN+rVV10": {"on_each_member's_sign": {"agree": 2, "disagree": 0}, "on_each_pair's_order": {"agree": 1, "disagree": 0}, "mean_difference": -23.3, "mean_absolute_difference_as_percent_of_the_mean_size": 36.3, "mean_absolute_difference_in_changes_between_members_as_percent_of_their_mean_size": 14.3}, "LDA against r²SCAN+rVV10": {"on_each_member's_sign": {"agree": 2, "disagree": 0}, "on_each_pair's_order": {"agree": 1, "disagree": 0}, "mean_difference": -10.4, "mean_absolute_difference_as_percent_of_the_mean_size": 16.2, "mean_absolute_difference_in_changes_between_members_as_percent_of_their_mean_size": 100.0}, "HSE06 against r²SCAN+rVV10": {"on_each_member's_sign": {"agree": 2, "disagree": 0}, "on_each_pair's_order": {"agree": 0, "disagree": 0, "too_close_to_tell": 1}, "mean_difference": -16.1, "mean_absolute_difference_as_percent_of_the_mean_size": 25.1, "mean_absolute_difference_in_changes_between_members_as_percent_of_their_mean_size": 104.1}}}]}